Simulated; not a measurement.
{"formula": "SrTi2O5", "space_group": "C2", "property": "Bader charges", "method": {"name": "r²SCAN, with Bader's analysis of the density", "program": "our DFT code", "known_error": "In our tests on over 100 crystals, our DFT code's and VASP's mean charges of an element differed by 0.01 e in the median, and by about 0.3 e at most, in perchlorates, where our DFT code's match a calculation with all the electrons."}, "notes": ["Sites are numbered by element in the order of the structure's list, and are given only where an element's atoms differ by 0.05 e or more.", "A Bader charge is not an oxidation state: in a salt it's usually smaller, and in an alloy it also counts how the atoms share the space.", "Our own script averages the atoms' charges, and gives any maximum of the density on a bond between two like atoms of a non-metal or metalloid to those atoms.", "The remaining notes are on the crystal's structure and ground state.", "The gap in r²SCAN is typically 20 to 30% too narrow, by our tests."], "structure": {"cell": {"a": 16.694, "b": 3.867, "c": 9.293, "beta": 102.14}, "sites": [["Sr", "2a", 0, 0, 0], ["Sr", "4c", 0.1409, 0.0014, 0.5013], ["Ti", "4c", 0.0384, 0.5237, 0.7088], ["Ti", "4c", 0.162, 0.4955, 0.1957], ["Ti", "4c", 0.2068, 0.4926, 0.8715], ["O", "2b", 0, 0.4898, 0.5], ["O", "4c", 0.0356, 0.9899, 0.7093], ["O", "4c", 0.0512, 0.4913, 0.1911], ["O", "4c", 0.1095, 0.4956, 0.9291], ["O", "4c", 0.154, 0.4966, 0.6804], ["O", "4c", 0.1725, 0.9949, 0.1638], ["O", "4c", 0.202, 0.498, 0.3851], ["O", "4c", 0.2356, 0.9942, 0.8964]], "relaxed_in": "r²SCAN", "starting_structure": "a guess, made by putting other elements into another crystal's structure, and relaxing or resizing it with learned potentials"}, "values": {"mean_charges_e": {"Sr": 1.67, "Ti": 2.3, "O": -1.25}, "charges_of_unlike_sites_e": {"O1": -1.27, "O2": -1.23, "O3": -1.27, "O4": -1.23, "O5": -1.23, "O6": -1.3, "O7": -1.21, "O8": -1.3}, "mean_basin_volumes_Å3": {"Sr": 16.6, "Ti": 7.0, "O": 13.4}}, "ground_state": {"method": "r²SCAN", "program": "our DFT code", "energy_above_hull_meV_per_atom": 11, "magnetic_order": "none"}, "run_times": {"this_property": ["Our DFT code, r²SCAN single point with Bader charges (24 atoms, 144 k-points): 21 s on 16 vCPUs (AMD EPYC)."]}}